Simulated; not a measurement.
{"material": "P2₁3 CoSi(100) on P4₂/mnm MgF₂(100)", "family": "metals on semiconductors and insulators", "design": {"substrate": "MgF2", "film": "CoSi", "fit": 1}, "method": "One abrupt interface between two stoichiometric slabs in vacuum, at 0 K, with the film strained to the substrate. Each crystal was relaxed beforehand in r²SCAN+rVV10 in VASP. The learned potential PET-MAD ranked its faces and endings, and with D3 chose the arrangement, and but for a ferromagnet set the film's thinning and inner displacements and each slab's far face, which DFT holds as they are. r²SCAN+rVV10 in our DFT code (PAW, 480 eV, dipole correction) relaxed up to 6 Å on each side of the interface, and the same atoms of each slab alone, for up to three pairs of endings. The values are those of the pair with the highest work of separation less what its two cuts cost in the potential. Band edges are those of the unstrained bulk crystals in HSE06, plus any spin–orbit shift from r²SCAN in VASP, lined up by the atoms' potentials in each slab's middle, and followed to the interface along any field there.", "check_against_measurements": {"summary": "The barriers were compared with published measurements on 249 pairs, whatever face was measured and with a pair's two barriers related by its measured gap, and were 0.45 eV off for electrons and 0.53 for holes (root mean square), with the largest misses on wide gaps. Their differences between two substrates under one metal beat predicting none, though for electrons only narrowly without the gaps of over 5 eV, but those between two metals on one substrate didn't: they were 0.44 eV off against 0.38, though 70% of those measured at 0.2 eV or more had the right sign. The works were compared with those of 62 pairs, mostly from liquid drops on ceramics or glass and then raised by 28% (the median by which the solid metals' calculated surface energies exceed their liquids' measured surface tensions), and were 0.76 J/m² too high on average, most of all on nitrides, SiC and diamond, and their differences were worse than predicting none (1.04 against 0.54 J/m²). The dipole is unchecked. Where two metals' barriers were calculated to differ by 0.65 eV or more, the measured difference was typically a third of that, so a ranking of metals is the calculation's, and may not hold in real contacts. The 25 electron barriers that were calculated at 0.6 eV or less, with 1.5 eV or more for holes, were 0.5 eV too low on average. About a fifth of the library was added after this comparison: most of its magnets, ordered alloys and semimetals, every crystal of over 24 atoms, and those with Pr, Nd or a noble gas. Eleven electron barriers with those metals, seven of them Cr's, were then 0.77 eV off, or 0.43 without Cr on BN, which was 2.2 eV too low. Three more were stopped unfinished.", "properties": {"electron barrier": {"bar": "missed, with an error in a change of substrate of 0.63 eV, against a bar of 0.40 and 1.31 for predicting no change", "least_change_taken_as_resolved": "0.65 eV"}, "hole barrier": {"bar": "missed, with an error in a change of substrate of 0.80 eV, against a bar of 0.40 and 1.71 for predicting no change", "least_change_taken_as_resolved": "0.8 eV"}}, "failed": {"a barrier's change between two metals on one substrate": "an error of 0.44 eV, against a bar of 0.40 and 0.38 for predicting no change", "work of separation": "an error in a change of 1.04 J/m², against a bar of 0.45 and 0.54 for predicting no change"}}, "known_limit": "Against measurements of liquid metals on crystals with a gap, this method's works of separation did worse than predicting no change. They are those of ideal, clean faces, and can be many times the measured ones, above all on diamond, SiC and nitrides.", "warnings": ["Nothing tests whether the two crystals would react, or whether this interface could be grown. Other faces, endings or oxygen contents can give very different values."], "substrate": {"formula": "MgF2", "space_group": "P4_2/mnm", "lattice_lengths_A": [4.586, 4.586, 3.027], "face": "(100)", "cells_in_the_ending": 1, "outer_planes_before_relaxing": "F, Mg at 0.9 Å, F at 1.8 Å, F at 2.3 Å", "hse06_gap_eV": 9.63, "spin_orbit_coupling_included": false, "bare_ionisation_energy_eV": 11.62, "bare_electron_affinity_eV": 1.98}, "film": {"formula": "CoSi", "space_group": "P2_13", "lattice_lengths_A": [4.376, 4.376, 4.376], "face": "(100)", "cells_in_the_ending": 1, "outer_planes_before_relaxing": "CoSi, CoSi at 0.9 Å, CoSi at 2.2 Å", "bare_work_function_eV": 4.61}, "fit": "3 cells of CoSi(100) on 4 of MgF₂(100), with [011] along [001], in 55.5 Å² and 168 atoms; the film is strained by −1.2% and −2.2% in the plane and +1.6% along its normal", "values": {"electron_barrier_eV": 2.61, "hole_barrier_eV": 7.02, "work_of_separation_J_per_m2": 0.45, "shortest_distance_across_A": 2.11, "interface_dipole_eV": 0.01}, "standard_errors": {}, "definitions": {"electron_barrier_eV": "The substrate's conduction edge less the Fermi level.", "hole_barrier_eV": "The Fermi level less the substrate's valence edge.", "work_of_separation_J_per_m2": "The energy to part the interface into two relaxed slabs, with the film still strained.", "shortest_distance_across_A": "The shortest distance between an atom of the substrate and one of the film.", "interface_dipole_eV": "How far joining raises the film's levels against the substrate's, from where a common vacuum level puts them."}, "search": ["the learned potential PET-MAD, with D3's dispersion, relaxed 32 placings, and has a work of separation of 0.61 J/m² for this one", "MgF₂ ends, before relaxing and in one cell of its face, in F, Mg at 0.9 Å, F at 1.8 Å, F at 2.3 Å", "CoSi ends, before relaxing and in one cell of its face, in CoSi, CoSi at 0.9 Å, CoSi at 2.2 Å"], "other_endings": [], "bonding": "shortest distance across 2.11 Å (Co–F, the film's atom first); contacts within 1.17 times their covalent radii and 0.7 Å of both atoms' shortest: Co–F 1.8 per nm² at 2.11 Å", "structure": {"cell_A": [[-6.053, 0.0, 0.0], [-3.027, -9.173, 0.0], [0.0, 0.0, 44.8]], "symbols": "F Mg F F Mg F F Mg F F Mg F F Mg F F Mg F F Mg F F Mg F F Mg F F Mg F F Mg F F Mg F F Mg F F Mg F F Mg F F Mg F F Mg F F Mg F F Mg F F Mg F F Mg F F Mg F F Mg F F Mg F F Mg F F Mg F F Mg F F Mg F F Mg F F Mg F F Mg F F Mg F Co Si Si Co Co Si Si Co Co Si Si Co Co Si Si Co Co Si Si Co Co Si Si Co Co Si Si Co Co Si Si Co Co Si Si Co Co Si Si Co Co Si Si Co Co Si Si Co Co Si Si Co Co Si Si Co Co Si Si Co Co Si Si Co Co Si Si Co Co Si Si Co", "substrate_atoms": 96, "positions_from_the_learned_potential_A": [[-6.05, -2.95, 6.52], [-4.54, -2.35, 7.5], [-6.05, -1.28, 8.35], [-4.54, -3.63, 8.96], [-6.05, -4.58, 9.84], [-4.54, -0.93, 10.73], [-6.05, -3.21, 11.25], [-4.54, -2.29, 12.15], [-6.05, -1.39, 13.05], [-4.54, -3.68, 13.54], [-6.05, -4.59, 14.44], [-4.54, -0.9, 15.35], [-6.05, -3.2, 15.83], [-4.54, -2.29, 16.74], [-6.05, -1.39, 17.64], [-4.54, -3.68, 18.12], [-6.05, -4.59, 19.03], [-4.54, -0.94, 19.98], [-6.05, -3.27, 20.54], [-4.54, -2.34, 21.4], [-6.04, -1.36, 22.27], [-4.56, -3.63, 23.01], [-6.08, -4.76, 23.69], [-4.53, -0.58, 24.57], [-3.03, -2.95, 6.52], [-1.51, -2.35, 7.5], [-3.03, -1.28, 8.35], [-1.51, -3.63, 8.96], [-3.03, -4.58, 9.84], [-1.51, -0.93, 10.73], [-3.03, -3.21, 11.25], [-1.51, -2.29, 12.15], [-3.03, -1.39, 13.05], [-1.51, -3.68, 13.54], [-3.03, -4.59, 14.44], [-1.51, -0.9, 15.35], [-3.03, -3.2, 15.83], [-1.51, -2.29, 16.74], [-3.03, -1.39, 17.64], [-1.51, -3.68, 18.12], [-3.03, -4.59, 19.03], [-1.51, -0.93, 19.98], [-3.02, -3.27, 20.54], [-1.51, -2.33, 21.4], [-3.03, -1.37, 22.29], [-1.52, -3.59, 23.02], [-3.05, -4.75, 23.76], [-1.44, -0.67, 24.51], [-6.05, -7.53, 6.52], [-4.54, -6.94, 7.5], [-6.05, -5.86, 8.35], [-4.54, -8.22, 8.96], [-6.05, -9.17, 9.84], [-4.54, -5.51, 10.73], [-6.05, -7.8, 11.25], [-4.54, -6.88, 12.15], [-6.05, -5.97, 13.05], [-4.54, -8.27, 13.54], [-3.03, 0.0, 14.44], [-4.54, -5.49, 15.35], [-6.05, -7.78, 15.83], [-4.54, -6.88, 16.74], [-6.05, -5.97, 17.64], [-4.54, -8.27, 18.12], [-3.03, 0.0, 19.03], [-4.54, -5.51, 19.89], [-6.05, -7.81, 20.45], [-4.54, -6.84, 21.28], [-6.05, -5.87, 22.1], [-4.53, -8.12, 22.79], [-6.04, -9.11, 23.59], [-4.59, -5.86, 24.36], [-3.03, -7.53, 6.52], [-7.57, -6.94, 7.5], [-3.03, -5.86, 8.35], [-7.57, -8.22, 8.96], [-3.03, -9.17, 9.84], [-7.57, -5.51, 10.73], [-3.03, -7.8, 11.25], [-7.57, -6.88, 12.15], [-3.03, -5.97, 13.05], [-7.57, -8.27, 13.54], [0.0, 0.0, 14.44], [-7.57, -5.49, 15.35], [-3.03, -7.78, 15.83], [-7.57, -6.88, 16.74], [-3.03, -5.97, 17.64], [-7.57, -8.27, 18.12], [0.0, 0.0, 19.03], [-7.57, -5.5, 19.89], [-3.03, -7.82, 20.47], [-7.57, -6.82, 21.27], [-3.04, -5.88, 22.13], [-7.52, -8.12, 22.74], [-9.03, -9.07, 23.52], [-7.58, -5.79, 24.32], [-4.1, -8.12, 38.21], [-6.19, -9.09, 38.28], [-5.57, -6.56, 37.6], [-1.65, -1.4, 37.37], [-5.6, -8.38, 36.08], [-3.51, -1.38, 36.1], [-1.05, -0.79, 35.27], [-7.98, -9.02, 35.19], [-4.06, -8.13, 33.92], [-6.15, -9.02, 33.88], [-5.58, -6.54, 33.06], [-1.68, -1.38, 33.01], [-5.58, -8.38, 31.71], [-3.49, -1.38, 31.66], [-1.04, -0.8, 30.85], [-7.97, -9.02, 30.8], [-4.05, -8.13, 29.53], [-6.15, -9.01, 29.46], [-5.55, -6.52, 28.59], [-1.66, -1.36, 28.67], [-5.54, -8.39, 27.35], [-3.47, -1.38, 27.2], [-1.02, -0.77, 26.48], [-7.94, -8.98, 26.43], [-4.1, -2.01, 38.21], [-6.19, -2.97, 38.28], [-5.57, -0.44, 37.6], [-4.68, -4.46, 37.37], [-5.6, -2.27, 36.08], [-6.53, -4.44, 36.1], [-4.07, -3.85, 35.27], [-1.92, -2.91, 35.19], [-4.06, -2.01, 33.92], [-6.15, -2.91, 33.88], [-5.58, -0.43, 33.06], [-4.7, -4.44, 33.01], [-5.58, -2.27, 31.71], [-6.52, -4.43, 31.66], [-4.07, -3.87, 30.84], [-1.92, -2.91, 30.81], [-4.06, -2.02, 29.54], [-6.16, -2.92, 29.46], [-5.57, -0.41, 28.63], [-4.71, -4.43, 28.61], [-5.58, -2.26, 27.36], [-6.49, -4.44, 27.08], [-4.0, -3.75, 26.48], [-1.93, -2.89, 26.56], [-7.13, -5.06, 38.21], [-3.16, -6.03, 38.28], [-2.55, -3.5, 37.6], [-7.7, -7.51, 37.37], [-2.57, -5.33, 36.08], [-3.51, -7.49, 36.1], [-7.1, -6.91, 35.27], [-4.95, -5.97, 35.19], [-7.09, -5.07, 33.92], [-3.12, -5.96, 33.88], [-2.56, -3.48, 33.06], [-7.73, -7.5, 33.01], [-2.55, -5.33, 31.71], [-3.49, -7.49, 31.66], [-7.1, -6.92, 30.84], [-4.94, -5.96, 30.79], [-7.08, -5.1, 29.53], [-3.12, -5.98, 29.45], [-2.53, -3.49, 28.65], [-7.72, -7.5, 28.59], [-2.52, -5.35, 27.36], [-3.46, -7.5, 27.06], [-7.03, -6.87, 26.43], [-4.92, -5.89, 26.4]], "relaxed_positions_A": [[-6.05, -2.95, 6.52], [-4.54, -2.35, 7.5], [-6.05, -1.28, 8.35], [-4.54, -3.63, 8.96], [-6.05, -4.58, 9.84], [-4.54, -0.93, 10.73], [-6.05, -3.21, 11.25], [-4.54, -2.29, 12.15], [-6.05, -1.39, 13.05], [-4.54, -3.68, 13.54], [-6.05, -4.59, 14.44], [-4.54, -0.9, 15.35], [-6.05, -3.2, 15.83], [-4.54, -2.29, 16.74], [-6.05, -1.39, 17.64], [-4.54, -3.68, 18.12], [-6.05, -4.59, 19.03], [-4.54, -0.94, 19.94], [-6.05, -3.25, 20.51], [-4.54, -2.32, 21.4], [-6.04, -1.32, 22.22], [-4.55, -3.6, 22.96], [-6.08, -4.72, 23.66], [-4.55, -0.62, 24.56], [-3.03, -2.95, 6.52], [-1.51, -2.35, 7.5], [-3.03, -1.28, 8.35], [-1.51, -3.63, 8.96], [-3.03, -4.58, 9.84], [-1.51, -0.93, 10.73], [-3.03, -3.21, 11.25], [-1.51, -2.29, 12.15], [-3.03, -1.39, 13.05], [-1.51, -3.68, 13.54], [-3.03, -4.59, 14.44], [-1.51, -0.9, 15.35], [-3.03, -3.2, 15.83], [-1.51, -2.29, 16.74], [-3.03, -1.39, 17.64], [-1.51, -3.68, 18.12], [-3.03, -4.59, 19.03], [-1.51, -0.94, 19.94], [-3.03, -3.25, 20.51], [-1.52, -2.3, 21.4], [-3.03, -1.33, 22.25], [-1.52, -3.57, 22.95], [-3.04, -4.72, 23.76], [-1.46, -0.71, 24.49], [-6.05, -7.53, 6.52], [-4.54, -6.94, 7.5], [-6.05, -5.86, 8.35], [-4.54, -8.22, 8.96], [-6.05, -9.17, 9.84], [-4.54, -5.51, 10.73], [-6.05, -7.8, 11.25], [-4.54, -6.88, 12.15], [-6.05, -5.97, 13.05], [-4.54, -8.27, 13.54], [-3.03, 0.0, 14.44], [-4.54, -5.49, 15.35], [-6.05, -7.78, 15.83], [-4.54, -6.88, 16.74], [-6.05, -5.97, 17.64], [-4.54, -8.27, 18.12], [-3.03, 0.0, 19.03], [-4.54, -5.52, 19.86], [-6.06, -7.8, 20.43], [-4.54, -6.83, 21.29], [-6.04, -5.84, 22.06], [-4.54, -8.12, 22.77], [-6.04, -9.11, 23.63], [-4.6, -5.78, 24.36], [-3.03, -7.53, 6.52], [-7.57, -6.94, 7.5], [-3.03, -5.86, 8.35], [-7.57, -8.22, 8.96], [-3.03, -9.17, 9.84], [-7.57, -5.51, 10.73], [-3.03, -7.8, 11.25], [-7.57, -6.88, 12.15], [-3.03, -5.97, 13.05], [-7.57, -8.27, 13.54], [0.0, 0.0, 14.44], [-7.57, -5.49, 15.35], [-3.03, -7.78, 15.83], [-7.57, -6.88, 16.74], [-3.03, -5.97, 17.64], [-7.57, -8.27, 18.12], [0.0, 0.0, 19.03], [-7.57, -5.51, 19.87], [-3.02, -7.81, 20.45], [-7.57, -6.82, 21.3], [-3.05, -5.85, 22.11], [-7.53, -8.13, 22.75], [-9.05, -9.08, 23.56], [-7.57, -5.74, 24.27], [-4.1, -8.2, 38.3], [-6.19, -9.17, 38.38], [-5.57, -6.64, 37.7], [-1.65, -1.48, 37.47], [-5.6, -8.47, 36.18], [-3.51, -1.46, 36.19], [-1.05, -0.88, 35.36], [-7.98, -9.11, 35.29], [-4.06, -8.21, 34.02], [-6.15, -9.1, 33.97], [-5.58, -6.62, 33.16], [-1.68, -1.46, 33.11], [-5.58, -8.47, 31.81], [-3.49, -1.46, 31.76], [-1.04, -0.88, 30.94], [-7.98, -9.1, 30.89], [-4.05, -8.2, 29.59], [-6.15, -9.09, 29.54], [-5.54, -6.61, 28.68], [-1.66, -1.44, 28.73], [-5.54, -8.46, 27.4], [-3.47, -1.43, 27.27], [-1.01, -0.83, 26.57], [-7.96, -9.05, 26.49], [-4.1, -2.09, 38.3], [-6.19, -3.05, 38.38], [-5.57, -0.52, 37.7], [-4.68, -4.54, 37.47], [-5.6, -2.35, 36.18], [-6.53, -4.52, 36.19], [-4.07, -3.93, 35.36], [-1.92, -2.99, 35.29], [-4.06, -2.1, 34.02], [-6.15, -2.99, 33.97], [-5.58, -0.51, 33.16], [-4.7, -4.52, 33.11], [-5.58, -2.35, 31.81], [-6.52, -4.51, 31.76], [-4.07, -3.94, 30.94], [-1.93, -2.99, 30.9], [-4.06, -2.1, 29.59], [-6.15, -2.99, 29.54], [-5.57, -0.49, 28.71], [-4.69, -4.51, 28.65], [-5.58, -2.34, 27.41], [-6.5, -4.5, 27.18], [-3.99, -3.81, 26.57], [-1.92, -2.94, 26.6], [-7.13, -5.15, 38.3], [-3.16, -6.11, 38.38], [-2.54, -3.58, 37.7], [-7.7, -7.59, 37.47], [-2.57, -5.41, 36.18], [-3.51, -7.58, 36.19], [-7.1, -6.99, 35.36], [-4.95, -6.05, 35.29], [-7.09, -5.15, 34.02], [-3.12, -6.05, 33.97], [-2.55, -3.57, 33.16], [-7.73, -7.58, 33.11], [-2.55, -5.41, 31.81], [-3.49, -7.57, 31.76], [-7.09, -7.0, 30.93], [-4.95, -6.04, 30.88], [-7.07, -5.17, 29.58], [-3.12, -6.05, 29.53], [-2.53, -3.56, 28.73], [-7.71, -7.58, 28.66], [-2.52, -5.42, 27.42], [-3.47, -7.55, 27.14], [-7.03, -6.94, 26.54], [-4.92, -5.93, 26.48]], "largest_force_eV_per_A": 0.055}, "run_times": ["structure search with the learned potential PET-MAD and D3 (168 atoms): 191 s on 16 vCPUs (Intel Xeon).", "r²SCAN+rVV10 potentials and edges of a bulk crystal in our DFT code (6 atoms): 3 s on 16 vCPUs (AMD EPYC).", "HSE06 band edges of a bulk crystal in our DFT code (6 atoms): 5 s on 16 vCPUs (Intel Xeon).", "r²SCAN+rVV10 relaxation of a slab in our DFT code, 3 runs (72 to 168 atoms): 54 to 765 s each on 16 vCPUs (AMD EPYC).", "r²SCAN+rVV10 single point of a slab in our DFT code, 3 runs (72 to 168 atoms): 64 to 337 s each on 16 vCPUs (AMD EPYC)."]}